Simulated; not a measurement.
{"subject": "Segregation of Pd to the Σ11 (113)[1-10] symmetric tilt boundary of Rh (fcc)", "series": ["Guests at the Σ11 (113)[1-10] symmetric tilt boundary of Rh (fcc), in which the guest changes", "Pd at the grain boundaries of Rh (fcc), in which the boundary changes", "Pd at the Σ11 (113)[1-10] symmetric tilt boundary of fcc metals, in which the host changes"], "method": "Plane-wave PAW r²SCAN, at a cutoff of 450 eV, with no spin–orbit coupling, zero-point energy or entropy. The periodic cell has 168 sites and one guest for every 0.84 nm² of the boundary, 8.9 Å from its images. Its size is fixed, and its second boundary, whose atoms are held, is 13.9 Å away. The learned potential PET-MAD proposed forms at the boundary from 19 starts. r²SCAN relaxed 4 of those forms, mostly the likeliest to be lowest. The perfect crystal, in a cell of 108 sites, was searched likewise. The starts had the guest both on sites and in holes, and an atom that it replaces goes to the perfect crystal. A guest beside a vacancy wasn't tried, and a large one may lie lower there. Relaxations ran to 0.015 eV/Å, looser than the program's default, on 5 k-points with a Gaussian smearing of 0.25 eV. Each energy is a single point on 24 k-points, at a smearing of 0.15 eV, with a search for lower electronic states, extrapolated to no smearing. In those the program solves a few k-points and interpolates to the rest, which isn't its default, and the search's trials take a coarser mesh. The other cells' meshes are about as dense. The other methods are such single points on r²SCAN's lowest structures, scaled to their own volume of Rh: PBEsol (360 eV, lengths × 0.9943) and RPBE (360 eV, lengths × 1.0142). Neighbours are an element's atoms up to 1.25 times as far as its nearest. A segregation energy is a form's energy less that of the guest's lowest form in the perfect crystal, so a negative one means that the boundary binds it. Whether the guest would dissolve or precipitate isn't tested.", "known_errors": "In our tests on 14 cases in metals, twice the area moved the lowest segregation energy by 0.04 eV on average (6% of the mean size, and at most 0.20 eV), and the change in the work of separation by 0.05 eV on average (5% of the mean size, and at most 0.39 eV). Harder searches on other potentials found a form over 0.05 eV lower, in the bulk or at the boundary, in none of 40 random cases, and on the faces in 1 of 40.", "lab_check": "This sort missed its lab check, of segregation energies in metals. Differences between guests' enthalpies in one metal were off by 0.43 eV, or 139% of their measured size. The median of three of our higher-energy boundaries stood for a polycrystal. Ours is the lowest site's energy at 0 K, while a measurement is made hot, and averages over many sites.", "clean_boundary": {"method": "r²SCAN", "crystal": "fcc", "sigma": 11, "disorientation_deg": 50.48, "energy_J_m2": 0.515, "excess_volume_A": 0.12, "work_of_separation_J_m2": 4.86, "roomiest_hole_radius_A": 2.05, "roomiest_hole_radius_in_the_bulk_A": 1.9, "repeat_in_coincidence_cells": 1, "found_by": "A search of 3,020 trials on interatomic potentials, ranked by the learned PET-MAD, varied the grains' slide, the boundary's number of atoms and its repeat, at the crystal's composition. r²SCAN relaxed the lowest candidates, and this is the lowest of those that ended soundly, or the simplest that ties with it."}, "in_the_perfect_crystal": [{"form": "in place of Rh", "r²SCAN": {"site_without_the_guest": {"neighbours": "12 Rh at a mean 2.69 Å", "Voronoi_volume_A3": 13.7}, "guest_to_neighbours_A": {"Rh": [2.71, 2.71, 2.71, 2.71, 2.71, 2.71, 2.71, 2.71, 2.71, 2.71, 2.71, 2.71]}, "guest_Voronoi_volume_A3": 14.0, "largest_move_of_the_host_A": 0.02, "guest_Bader_charge_e": -0.09}}], "at_the_boundary": [{"form": "in place of Rh, on the plane (the roomiest site)", "such_places_per_nm2": 8.35, "r²SCAN": {"site_without_the_guest": {"neighbours": "12 Rh at a mean 2.73 Å", "Voronoi_volume_A3": 14.5}, "guest_to_neighbours_A": {"Rh": [2.71, 2.71, 2.74, 2.74, 2.74, 2.74, 2.74, 2.74, 2.77, 2.77, 2.77, 2.78]}, "guest_Voronoi_volume_A3": 14.9, "largest_move_of_the_host_A": 0.03, "guest_Bader_charge_e": -0.1, "segregation_energy_eV": -0.17}}, {"form": "in place of Rh, 1.3 Å from the plane", "such_places_per_nm2": 16.7, "r²SCAN": {"site_without_the_guest": {"neighbours": "11 Rh at a mean 2.67 Å", "Voronoi_volume_A3": 14.1}, "guest_to_neighbours_A": {"Rh": [2.55, 2.68, 2.68, 2.68, 2.68, 2.69, 2.7, 2.7, 2.76, 2.76, 2.76]}, "guest_Voronoi_volume_A3": 14.5, "largest_move_of_the_host_A": 0.04, "guest_Bader_charge_e": -0.08, "segregation_energy_eV": -0.07}}, {"form": "in place of Rh, 2.3 Å from the plane", "such_places_per_nm2": 16.7, "r²SCAN": {"site_without_the_guest": {"neighbours": "12 Rh at a mean 2.69 Å", "Voronoi_volume_A3": 13.8}, "guest_to_neighbours_A": {"Rh": [2.67, 2.67, 2.68, 2.71, 2.71, 2.71, 2.71, 2.72, 2.73, 2.73, 2.74, 2.74]}, "guest_Voronoi_volume_A3": 14.1, "largest_move_of_the_host_A": 0.03, "guest_Bader_charge_e": -0.09, "segregation_energy_eV": -0.02}}, {"form": "in place of Rh, 3.5 Å from the plane (the tightest site)", "such_places_per_nm2": 16.7, "r²SCAN": {"site_without_the_guest": {"neighbours": "12 Rh at a mean 2.68 Å", "Voronoi_volume_A3": 13.6}, "guest_to_neighbours_A": {"Rh": [2.67, 2.67, 2.69, 2.7, 2.7, 2.7, 2.7, 2.71, 2.71, 2.72, 2.72, 2.73]}, "guest_Voronoi_volume_A3": 13.9, "largest_move_of_the_host_A": 0.03, "guest_Bader_charge_e": -0.09, "segregation_energy_eV": 0.0}}], "lowest_form": {"segregation_energy_eV": {"r²SCAN": -0.17, "PBEsol": -0.16, "RPBE": -0.16}, "agreement": "The methods agree on the sign. In r²SCAN, PBEsol and RPBE the boundary binds the guest. They span 0.01 eV, or 6% of the largest."}, "cohesion": {"method": "The cell is parted at the weakest cut that was found for the clean boundary (others may be as weak) by 13 Å of vacuum, with a dipole correction, and relaxed. The change in the work of separation is the guest's energy on the faces less that in its lowest form at the boundary (Rice and Wang's measure), so a positive one strengthens it and a negative one embrittles it. This is ideal brittle parting, with no plasticity, and it matters only as far as the guest gathers there. r²SCAN relaxed 3 of the potential's forms on the faces.", "lab_check": "This sort passed its lab check, of the sign of a guest's effect on cohesion in metals. Most of those measurements are loose, and the size of the change is unchecked.", "with_the_guest_in_its_lowest_form_on_or_just_under_either_face": {"form": "in place of Rh, 0.1 Å beyond the outermost plane of a face", "r²SCAN": {"site_without_the_guest": {"neighbours": "7 Rh at a mean 2.63 Å"}, "guest_to_neighbours_A": {"Rh": [2.69, 2.69, 2.69, 2.7, 2.7, 2.72, 2.72]}, "largest_move_of_the_host_A": 0.04, "guest_Bader_charge_e": -0.11, "change_in_work_function_eV": -0.01, "segregation_energy_eV": -0.65}, "change_in_work_of_separation_eV_per_guest": {"r²SCAN": -0.47, "PBEsol": -0.49, "RPBE": -0.48}, "at_this_coverage": {"r²SCAN": {"J_m2": -0.09, "percent_of_the_clean_work": -1.8}}, "agreement": "The methods agree on the sign. In r²SCAN, PBEsol and RPBE it lowers the work of separation of the boundary. They span 0.02 eV, or 4% of the largest."}, "with_the_guest_left_where_that_cut_finds_it": "the same form"}, "structure": {"about": "The lowest form at the boundary, relaxed in r²SCAN, in Å, from the guest outwards. The boundary is normal to z.", "cell": [[9.406, 4.457, 0.0], [0.0, 8.913, 0.0], [0.0, 0.0, 27.75]], "atoms": "Pd 0.00 0.00 0.00; Rh 2.71 0.02 0.00; Rh -2.71 0.02 0.00; Rh -1.35 -0.39 -2.35; Rh -1.35 -0.39 2.35; Rh 0.00 -2.42 -1.27; Rh 1.35 -0.39 -2.35; Rh 0.00 -2.42 1.27; Rh 1.36 -0.39 2.35; Rh -1.35 2.07 -1.27; Rh 1.35 2.07 -1.27; Rh -1.35 2.07 1.27; Rh 1.35 2.07 1.27; Rh -2.68 -2.40 -1.27; Rh 2.68 -2.40 -1.27; Rh -2.68 -2.40 1.27; Rh 2.68 -2.40 1.27; Rh 0.00 1.63 -3.50; Rh 0.00 1.63 3.50; Rh -1.35 -4.43 0.00; Rh -4.03 -0.38 -2.33; Rh -4.03 -0.38 2.33; Rh 4.03 -0.38 -2.33; Rh 4.03 -0.38 2.33; Rh 1.35 4.48 0.00; Rh 0.00 4.07 -2.33; Rh 0.00 4.07 2.33; Rh -4.03 2.05 -1.27; Rh -4.03 2.05 1.27; Rh 4.03 2.05 -1.26; Rh -1.34 -2.82 -3.51; Rh 4.03 2.05 1.27; Rh 1.34 -2.82 -3.51; Rh -1.34 -2.82 3.51; Rh 1.34 -2.82 3.51; Rh -2.69 1.64 -3.51; Rh -2.69 1.64 3.51; Rh 2.69 1.64 -3.51; Rh 2.69 1.64 3.51; Rh 0.00 -0.79 -4.65; Rh 0.00 -0.79 4.65; Rh 2.69 4.07 -2.33; Rh 2.69 4.07 2.33; Rh -2.69 -0.79 -4.65; Rh 2.69 -0.79 -4.65; Rh -2.69 -0.79 4.65; Rh 2.69 -0.79 4.65; Rh -4.03 -4.43 0.00; Rh -2.68 -4.84 2.33; Rh -2.69 -4.84 -2.33; Rh 4.03 4.48 0.00; Rh -4.03 -2.82 -3.51; Rh -4.03 -2.82 3.51; Rh -1.34 3.67 -4.65; Rh -1.34 1.24 -5.79; Rh 1.35 3.67 -4.65; Rh -1.34 3.67 4.65; Rh 1.35 1.24 -5.79; Rh 1.35 3.67 4.65; Rh -1.34 1.24 5.79; Rh 1.35 1.24 5.79; Rh 0.00 -3.22 -5.79; Rh 0.00 -3.22 5.80; Rh -2.68 -3.22 -5.79; Rh -2.68 -3.22 5.80; Rh -4.03 1.24 -5.79; Rh 4.03 3.67 -4.65; Rh -4.03 1.24 5.79; Rh 4.03 3.67 4.65; Rh 4.03 1.24 -5.79; Rh 4.03 1.24 5.79; Rh -1.34 -1.20 -6.94; Rh 1.35 -1.20 -6.94; Rh -1.34 -1.20 6.94; Rh 1.35 -1.20 6.94; Rh 0.00 3.26 -6.94; Rh 0.00 3.26 6.94; Rh -4.03 -5.25 -4.65; Rh -4.03 -5.25 4.65; Rh 4.03 6.09 -3.51; Rh 4.03 6.09 3.51; Rh -4.03 -1.20 -6.94; Rh 4.03 -1.20 -6.94; Rh -4.03 -1.20 6.94; Rh 4.03 -1.20 6.94; Rh 2.69 3.26 -6.94; Rh 0.00 0.83 -8.08; Rh 2.69 3.26 6.94; Rh 0.00 0.83 8.09; Rh 2.69 5.69 -5.79; Rh -2.69 0.83 -8.08; Rh 2.69 5.69 5.80; Rh 2.69 0.83 -8.08; Rh -2.69 0.83 8.09; Rh 2.69 0.83 8.09; Rh -1.34 -3.63 -8.08; Rh 1.34 -3.63 -8.08; Rh -1.34 -3.63 8.09; Rh 1.34 -3.63 8.09; Rh -2.69 -5.65 -6.94; Rh -2.69 -5.65 6.94; Rh 0.00 -1.60 -9.23; Rh 0.00 -1.60 9.23; Rh -4.03 -3.63 -8.08; Rh -4.03 -3.63 8.09; Rh -2.69 -1.60 -9.23; Rh 2.69 -1.60 -9.23; Rh -2.69 -1.60 9.23; Rh 2.69 -1.60 9.23; Rh -1.34 2.85 -9.23; Rh 1.35 2.85 -9.23; Rh -1.34 2.86 9.23; Rh 1.35 2.86 9.23; Rh -1.34 0.43 -10.37; Rh 1.35 0.43 -10.37; Rh -1.34 0.43 10.37; Rh 4.03 5.29 -8.08; Rh 1.35 0.43 10.37; Rh 4.03 5.29 8.09; Rh 4.03 2.85 -9.23; Rh 4.03 2.86 9.23; Rh 0.00 -4.03 -10.37; Rh 0.00 -4.03 10.37; Rh -4.03 0.43 -10.37; Rh 4.03 0.43 -10.37; Rh -4.03 0.43 10.37; Rh 4.03 0.43 10.37; Rh -2.69 -4.03 -10.37; Rh -2.69 -4.03 10.37; Rh -4.03 -6.06 -9.23; Rh -4.03 -6.06 9.23; Rh 2.69 4.89 -10.37; Rh 2.69 4.89 10.37; Rh -1.34 -2.00 -11.55; Rh 1.34 -2.00 -11.55; Rh -1.34 -2.01 11.55; Rh 1.34 -2.01 11.55; Rh 0.00 2.45 -11.55; Rh 0.00 2.45 11.55; Rh -2.69 2.45 -11.55; Rh 2.69 2.45 -11.55; Rh -2.69 2.45 11.55; Rh 2.69 2.45 11.55; Rh -4.03 -2.00 -11.55; Rh 4.03 -2.00 -11.55; Rh -4.03 -2.01 11.55; Rh 4.03 -2.01 11.55; Rh 0.00 0.01 -12.61; Rh 0.00 0.01 12.61; Rh -2.68 0.01 -12.61; Rh 2.69 0.01 -12.61; Rh -2.68 0.01 12.61; Rh 2.69 0.01 12.61; Rh -1.34 -4.44 -12.61; Rh -1.34 -4.44 12.61; Rh 1.35 4.47 -12.61; Rh 1.35 4.47 12.61; Rh -4.03 -4.44 -12.61; Rh -4.03 -4.44 12.61; Rh 4.03 4.47 -12.61; Rh 4.03 4.47 12.61; Rh 0.00 -2.41 -13.87; Rh -1.34 2.04 -13.87; Rh 1.35 2.04 -13.87; Rh -2.68 -2.41 -13.87; Rh 2.69 -2.41 -13.87; Rh -4.03 2.04 -13.87; Rh 4.03 2.04 -13.87"}, "run_times": ["relaxations with the learned potential PET-MAD, which propose the guest's sites, 3 runs (108 to 168 atoms): 128 to 281 s each on 16 vCPUs (AMD EPYC).", "r²SCAN relaxation, 3 runs (108 to 109 atoms): 100 to 582 s each on 8 vCPUs (AMD EPYC, Intel Xeon).", "r²SCAN single point, with a search for lower electronic states, in the DFT code, 2 runs (108 to 168 atoms): 33 to 257 s each on one H200.", "r²SCAN single point, with a search for lower electronic states, in the DFT code, 5 runs (108 to 168 atoms): 297 to 2,597 s each on 16 vCPUs (AMD EPYC, Intel Xeon).", "PBEsol stresses of the perfect crystal, for its lattice, in the DFT code (1 atoms): 6 s on 16 vCPUs (AMD EPYC).", "PBEsol single point, with a search for lower electronic states, in the DFT code, 2 runs (108 atoms): 144 to 409 s each on 8 vCPUs (AMD EPYC, Intel Xeon).", "RPBE stresses of the perfect crystal, for its lattice, in the DFT code (1 atoms): 5 s on 16 vCPUs (AMD EPYC).", "RPBE single point, with a search for lower electronic states, in the DFT code, 2 runs (108 atoms): 247 to 490 s each on 8 vCPUs (AMD EPYC, AMD EPYC 9755).", "r²SCAN relaxation, 2 runs (168 atoms): 15 to 20 s each on one H200.", "r²SCAN relaxation, 8 runs (168 to 169 atoms): 178 to 670 s each on 16 vCPUs (AMD EPYC, Intel Xeon).", "r²SCAN single point, with a search for lower electronic states, in the DFT code, 2 runs (168 atoms): 72 to 345 s each on one H100.", "PBEsol single point, with a search for lower electronic states, in the DFT code (168 atoms): 785 s on 16 vCPUs (Intel Xeon).", "PBEsol single point, with a search for lower electronic states, in the DFT code, 2 runs (168 atoms): 33 to 41 s each on one H100.", "RPBE single point, with a search for lower electronic states, in the DFT code (168 atoms): 3,012 s on 16 vCPUs (Intel Xeon).", "RPBE single point, with a search for lower electronic states, in the DFT code, 3 runs (168 atoms): 42 to 57 s each on one H100.", "r²SCAN relaxation (168 atoms): 24 s on one H100.", "PBEsol single point, with a search for lower electronic states, in the DFT code (168 atoms): 37 s on one H200."]}